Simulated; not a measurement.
{"material": "P6₃mc AlN(10-10) on P6₃mc GaN(10-10)", "family": "junctions of semiconductors and insulators", "design": {"substrate": "GaN", "film": "AlN", "fit": 1}, "method": "One abrupt interface between two stoichiometric slabs in vacuum, at 0 K, with the film strained to the substrate. Indices are on the axes of each space group's standard setting. Each crystal was relaxed beforehand in r²SCAN+rVV10 in VASP. The learned potential PET-MAD ranked its faces and endings, and with D3 chose the arrangement, and but for magnetic metals and some other magnets set the film's thinning and inner displacements and each slab's far face, which DFT holds as they are. r²SCAN+rVV10 in our DFT code (PAW, 480 eV, dipole correction) relaxed up to 6 Å on each side of the interface, and the same atoms of each slab alone, for up to three pairs of endings. The values are those of the pair with the highest work of separation less the cost of its two cuts, which is the potential's less what the bare slabs gain in DFT. Band edges are those of the unstrained bulk crystals in HSE06, plus any spin–orbit shift from r²SCAN in VASP, lined up by the atoms' potentials in each slab's middle, and followed to the interface along any field there.", "check_against_measurements": {"summary": "The valence offsets were compared with published measurements on 103 pairs, whatever face was measured, and the conduction offsets on 40, many of them derived from measured gaps. They were 0.91 and 0.93 eV off (root mean square). Half of the valence offsets were within 0.38 eV, but 19 missed by over 1 eV, and the worst by 3.9 eV. Sorted afterwards, those with a face that is said to be made neutral by a partly filled plane, or with a warning of a field, did no better than predicting no change, and those with a gap of over 6 eV were about 1.2 eV off. The work and the dipole are unchecked. About a fifth of the library was added after this comparison: most of its magnets, ordered alloys and semimetals, every crystal of over 24 atoms, and those with Pr, Nd or a noble gas.", "properties": {"valence offset": {"bar": "missed, with a mean error in a change of 0.92 eV, against a bar of 0.35 and 1.76 for predicting no change", "least_change_taken_as_resolved": "0.95 eV"}, "conduction offset": {"bar": "missed, with a mean error in a change of 0.70 eV, against a bar of 0.35 and 1.42 for predicting no change", "least_change_taken_as_resolved": "0.95 eV"}}}, "warnings": ["Nothing tests how far the two crystals would react in time, or whether this interface could be grown. Other faces, endings or oxygen contents can give very different values."], "substrate": {"formula": "GaN", "space_group": "P6_3mc", "lattice_lengths_A": [3.182, 3.182, 5.183], "face": "(10-10)", "cells_in_the_ending": 1, "outer_planes_before_relaxing": "GaN, GaN at 0.9 Å, GaN at 2.8 Å", "on_the_relaxed_bare_face": "each element's outermost atom lies at a depth of 0.0 Å for N and 0.2 Å for Ga", "hse06_gap_eV": 3.2, "r2scan_rvv10_gap_without_spin_orbit_coupling_eV": 2.32, "spin_orbit_coupling_included": true, "bare_ionisation_energy_eV": 6.54, "bare_electron_affinity_eV": 3.34}, "film": {"formula": "AlN", "space_group": "P6_3mc", "lattice_lengths_A": [3.102, 3.102, 4.972], "face": "(10-10)", "cells_in_the_ending": 1, "outer_planes_before_relaxing": "AlN, AlN at 0.9 Å, AlN at 2.7 Å", "on_the_relaxed_bare_face": "each element's outermost atom lies at a depth of 0.0 Å for N and 0.2 Å for Al", "note": "The lattice lengths are the unstrained crystal's, and the bare levels the strained film's.", "hse06_gap_eV": 5.64, "r2scan_rvv10_gap_without_spin_orbit_coupling_eV": 4.88, "spin_orbit_coupling_included": false, "bare_ionisation_energy_eV": 6.95, "bare_electron_affinity_eV": 1.31}, "fit": "1 cell of AlN(10-10) on 1 of GaN(10-10), with [1-210] along [1-210], in 16.5 Å² and 56 atoms; the film is strained by +4.2% and +2.6% in the plane and −1.6% along its normal", "values": {"valence_offset_eV": -0.85, "conduction_offset_eV": 1.59, "work_of_separation_J_per_m2": 4.43, "shortest_distance_across_A": 1.88, "interface_dipole_eV": -0.44, "alignment": "straddling (type I), with the lower conduction edge in GaN and the higher valence edge in GaN"}, "standard_errors": {}, "definitions": {"valence_offset_eV": "The film's valence edge less the substrate's.", "conduction_offset_eV": "The film's conduction edge less the substrate's.", "work_of_separation_J_per_m2": "The energy to part the interface into two relaxed slabs, with the film still strained.", "shortest_distance_across_A": "The shortest distance between an atom of the substrate and one of the film.", "interface_dipole_eV": "How far joining raises the film's levels against the substrate's, from where a common vacuum level puts them."}, "search": ["the learned potential PET-MAD, with D3's dispersion, relaxed 32 placings, and has a work of separation of 4.45 J/m² for this one", "GaN ends, before relaxing and in one cell of its face, in GaN, GaN at 0.9 Å, GaN at 2.8 Å", "AlN ends, before relaxing and in one cell of its face, in AlN, AlN at 0.9 Å, AlN at 2.7 Å"], "other_endings": [], "bonding": "shortest distance across 1.88 Å (Al–N, the film's atom first); contacts within 1.17 times their covalent radii and 0.7 Å of both atoms' shortest: Al–N 6.1 per nm² at 1.88 Å, N–Ga 6.1 per nm² at 1.96 Å", "structure": {"cell_A": [[3.182, 0.0, 0.0], [0.0, 5.183, 0.0], [0.0, 0.0, 50.4]], "symbols": "Ga N Ga N Ga N Ga N Ga N Ga N Ga N Ga N Ga N Ga N Ga N Ga N Ga N Ga N Al N Al N Al N Al N Al N Al N Al N Al N Al N Al N Al N Al N Al N Al N", "substrate_atoms": 28, "positions_from_the_learned_potential_A": [[3.18, 5.01, 7.57], [0.0, 3.22, 7.31], [1.59, 2.61, 8.11], [1.59, 0.66, 8.19], [1.59, 5.16, 10.09], [1.59, 3.22, 10.03], [0.0, 2.61, 10.94], [3.18, 0.65, 10.95], [3.18, 5.18, 12.79], [3.18, 3.23, 12.79], [1.59, 2.59, 13.71], [1.59, 0.64, 13.71], [1.59, 5.18, 15.54], [1.59, 3.23, 15.54], [0.0, 2.59, 16.46], [0.0, 0.64, 16.46], [3.18, 5.18, 18.3], [3.18, 3.23, 18.3], [1.59, 2.59, 19.22], [1.59, 0.64, 19.22], [1.59, 0.0, 21.05], [1.59, 3.23, 21.05], [0.0, 2.6, 21.96], [0.0, 0.64, 21.96], [0.0, 0.02, 23.8], [3.18, 3.24, 23.79], [1.59, 2.61, 24.71], [1.59, 0.64, 24.72], [0.0, 2.52, 42.94], [0.0, 0.75, 43.09], [1.59, 0.1, 42.41], [1.59, 3.32, 42.39], [1.59, 2.63, 40.53], [1.59, 0.7, 40.54], [0.0, 0.07, 39.71], [0.0, 3.29, 39.73], [0.0, 2.64, 37.93], [0.0, 0.69, 37.92], [1.6, 0.05, 37.06], [1.59, 3.28, 37.07], [1.59, 2.64, 35.29], [1.6, 0.69, 35.28], [0.0, 0.05, 34.42], [0.0, 3.28, 34.43], [0.0, 2.64, 32.65], [0.0, 0.69, 32.63], [1.6, 0.05, 31.78], [1.59, 3.28, 31.79], [1.59, 2.64, 30.01], [1.59, 0.69, 29.99], [0.0, 0.05, 29.14], [0.0, 3.28, 29.16], [0.0, 2.63, 27.38], [0.0, 0.69, 27.35], [1.59, 0.03, 26.51], [1.59, 3.28, 26.54]], "relaxed_positions_A": [[3.18, 5.01, 7.57], [0.0, 3.22, 7.31], [1.59, 2.61, 8.11], [1.59, 0.66, 8.19], [1.59, 5.16, 10.09], [1.59, 3.22, 10.03], [0.0, 2.61, 10.94], [3.18, 0.65, 10.95], [3.18, 5.18, 12.79], [3.18, 3.23, 12.79], [1.59, 2.59, 13.71], [1.59, 0.64, 13.71], [1.59, 5.18, 15.54], [1.59, 3.23, 15.54], [0.0, 2.59, 16.46], [0.0, 0.64, 16.46], [3.18, 5.18, 18.3], [3.18, 3.23, 18.3], [1.59, 2.59, 19.22], [1.59, 0.64, 19.22], [1.59, 0.0, 21.05], [1.59, 3.23, 21.05], [0.0, 2.59, 21.96], [0.0, 0.64, 21.97], [0.0, 0.01, 23.8], [3.18, 3.24, 23.79], [1.59, 2.6, 24.71], [1.59, 0.64, 24.73], [-0.0, 2.52, 42.96], [-0.0, 0.75, 43.11], [1.59, 0.1, 42.43], [1.59, 3.32, 42.41], [1.59, 2.62, 40.54], [1.59, 0.69, 40.56], [0.0, 0.07, 39.73], [0.0, 3.29, 39.74], [-0.0, 2.64, 37.94], [0.0, 0.69, 37.93], [1.59, 0.05, 37.08], [1.59, 3.28, 37.09], [1.59, 2.64, 35.3], [1.59, 0.69, 35.29], [0.0, 0.05, 34.43], [0.0, 3.28, 34.45], [-0.0, 2.64, 32.66], [0.0, 0.69, 32.65], [1.59, 0.05, 31.79], [1.59, 3.28, 31.8], [1.59, 2.64, 30.02], [1.59, 0.69, 30.0], [0.0, 0.04, 29.15], [0.0, 3.28, 29.17], [0.0, 2.63, 27.38], [0.0, 0.69, 27.36], [1.59, 0.03, 26.51], [1.59, 3.28, 26.55]], "largest_force_eV_per_A": 0.053}, "run_times": ["structure search with the learned potential PET-MAD and D3 (56 atoms): 130 s on 16 vCPUs (AMD EPYC).", "r²SCAN+rVV10 potentials and edges of a bulk crystal in our DFT code, 2 runs (4 atoms): 4 to 6 s each on 16 vCPUs (AMD EPYC, Intel Xeon).", "HSE06 band edges of a bulk crystal in our DFT code, 2 runs (4 atoms): 8 to 9 s each on 16 vCPUs (Intel Xeon).", "r²SCAN+rVV10 relaxation of a slab in our DFT code, 3 runs (28 to 56 atoms): 21 to 46 s each on 16 vCPUs (AMD EPYC).", "r²SCAN+rVV10 single point of a slab in our DFT code, 3 runs (28 to 56 atoms): 11 to 27 s each on 16 vCPUs (AMD EPYC, Intel Xeon)."]}